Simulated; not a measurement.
{"series": "Adsorption of ZnEt2 on bare TiO₂ and SrTiO₃", "what_changes": "the form and face", "about": "These values are gathered from the members' own records, and the series may have further members that aren't given here. A pair of members is compared in the methods that have both. The methods disagree on it if two put it in opposite orders, each by more than any stated margin, and it's otherwise too close to tell if one is within that margin. Signs are counted likewise. A percentage is null where the mean size is within the margin. Agreement between methods doesn't show that they're right.", "quantities": [{"quantity": "adsorption energy, in eV", "methods_and_checks": ["Plane-wave PAW DFT, with one adsorbate in a periodic slab's cell. A learned potential proposed the poses, r²SCAN+rVV10 relaxed the best, and the other functionals took its lowest structure, which they relaxed again on metals and left as it was elsewhere, so another form may be lower in them. Each value is for the lowest structure found in which the adsorbate stays whole, counted from the clean slab and the free adsorbate, and is negative for binding. A member that reacted in every start, or in effect in its lowest structure, is missing. Reactions weren't searched for and no barrier was calculated, so a member with no remark on a lower product may be only metastable too. Members can also differ in their cell, as each one's coverage shows, and unlike surfaces in their slab's thickness and in how fully they're ended."], "members": [{"member": "bare rutile TiO₂(110)", "note": "0.9 per nm²; Zn bonded to the surface's O at 2.26 Å; the search also met a lower product of a reaction, at -1.47 eV in r²SCAN+rVV10; its class is unchecked against measurements", "r²SCAN+rVV10": -1.04, "rev-vdW-DF2": -0.76, "RPBE-D3": -0.9, "HSE06-D3": -1.13, "ωB97M-V": -1.02}, {"member": "bare anatase TiO₂(101)", "note": "0.5 per nm²; Zn bonded to the surface's O at 2.08 Å; its class is unchecked against measurements", "r²SCAN+rVV10": -1.02, "rev-vdW-DF2": -0.67, "RPBE-D3": -0.74, "HSE06-D3": -1.09, "ωB97M-V": -0.93}, {"member": "bare anatase TiO₂(001)", "note": "0.8 per nm²; C bonded to the surface's Ti at 2.27 Å, with 1 Ti–O bond of the slab opened; counted from a metastable form of the clean slab; the search also met a lower product of a reaction, at -2.28 eV in r²SCAN+rVV10; its class is unchecked against measurements", "r²SCAN+rVV10": -1.64, "rev-vdW-DF2": -1.11, "RPBE-D3": -1.07, "HSE06-D3": -1.76, "ωB97M-V": -1.56}, {"member": "bare tetragonal SrTiO₃(001), TiO₂-ended", "note": "0.8 per nm²; Zn bonded to the surface's O at 1.95 Å; the search also met a lower product of a reaction, at -1.78 eV in r²SCAN+rVV10; its class is unchecked against measurements", "r²SCAN+rVV10": -1.64, "rev-vdW-DF2": -1.22, "RPBE-D3": -1.17, "HSE06-D3": -1.82, "ωB97M-V": -1.59}, {"member": "bare tetragonal SrTiO₃(001), SrO-ended", "note": "0.8 per nm²; Zn bonded to the surface's Sr at 3.21 Å; its class is unchecked against measurements", "r²SCAN+rVV10": -1.55, "rev-vdW-DF2": -1.19, "RPBE-D3": -1.24, "HSE06-D3": -1.77, "ωB97M-V": -1.55}], "agreement": {"margin": 0.05, "all methods": {"on_each_member's_sign": {"agree": 5, "disagree": 0}, "on_each_pair's_order": {"agree": 6, "disagree": 2, "too_close_to_tell": 2}}, "rev-vdW-DF2 against r²SCAN+rVV10": {"on_each_member's_sign": {"agree": 5, "disagree": 0}, "on_each_pair's_order": {"agree": 6, "disagree": 1, "too_close_to_tell": 3}, "mean_difference": 0.388, "mean_absolute_difference_as_percent_of_the_mean_size": 28.2, "mean_absolute_difference_in_changes_between_members_as_percent_of_their_mean_size": 31.0}, "RPBE-D3 against r²SCAN+rVV10": {"on_each_member's_sign": {"agree": 5, "disagree": 0}, "on_each_pair's_order": {"agree": 6, "disagree": 2, "too_close_to_tell": 2}, "mean_difference": 0.354, "mean_absolute_difference_as_percent_of_the_mean_size": 25.7, "mean_absolute_difference_in_changes_between_members_as_percent_of_their_mean_size": 57.1}, "HSE06-D3 against r²SCAN+rVV10": {"on_each_member's_sign": {"agree": 5, "disagree": 0}, "on_each_pair's_order": {"agree": 6, "disagree": 0, "too_close_to_tell": 4}, "mean_difference": -0.136, "mean_absolute_difference_as_percent_of_the_mean_size": 9.9, "mean_absolute_difference_in_changes_between_members_as_percent_of_their_mean_size": 21.2}, "ωB97M-V against r²SCAN+rVV10": {"on_each_member's_sign": {"agree": 5, "disagree": 0}, "on_each_pair's_order": {"agree": 6, "disagree": 0, "too_close_to_tell": 4}, "mean_difference": 0.048, "mean_absolute_difference_as_percent_of_the_mean_size": 3.5, "mean_absolute_difference_in_changes_between_members_as_percent_of_their_mean_size": 13.0}}}]}